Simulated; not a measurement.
{"film": "amorphous In–Ga oxide (In:Ga = 1:1)", "defect": "an oxygen vacancy", "series": "Oxygen vacancies in amorphous In–Ga oxide (In:Ga = 1:1), from site to site", "method": "Plane-wave PAW DFT in our DFT code, at the one k-point (¼, ¼, ¼) and at the film's own fixed lattice. r²SCAN found the structures, with the middle of a smooth cutoff at 330 eV in the searches and then at 540 eV. HSE06, DD-PBE0 and HISS are single points at those structures, at 510 eV. DD-PBE0 has 1/ε∞ = 0.275 of exact exchange, by the film's calculated ε∞, and HISS is a double range-separated hybrid. An even number of electrons was relaxed without spin, and then tested for a lower magnetic state in r²SCAN, but in the hybrids only at saddles with a narrow gap. \"HSE06, relaxed\" is no single point, but has each structure converged again in HSE06. At each charge DFT relaxed starting structures about the site, and for a full shell that stayed there a learned potential proposed more. The lowest form at the site was taken, which needn't be the lowest in the cell. Where hops were searched, it then settled, step by step, into any lower minimum that it reaches with its electrons kept, either over less than 0.2 eV or, if that minimum is no hop away, by a way no higher than its lowest hop. Values are for the settled form unless they say otherwise. A vacancy lies at that O site of the perfect film which is left over when all O are matched to those by the least movement, so it can move while trapped electrons stay on some of the same metals. An ionised one often settles at another site, and its main level then includes that move. Annealing, which wasn't done, would let an ionised one find lower sites and the glass close up further about it, and so raise its levels. A hop moves an O or H by over 1.5 Å to another site, or changes what an H is bonded to. It keeps any trapped electrons at every minimum and saddle on its way, and in r²SCAN has a barrier back of at least 0.15 eV. Its barrier is r²SCAN's highest saddle over the start, with no zero-point energy or correction for images. Where it has several, those within 0.1 eV of that one were tested too, and some lower ones, as where its prefactor is large. Its rate adds the waiting time over any of them that lengthens the wait by a quarter or more in some method. An untested one may still be the slowest. A rate is along that one way, and counts no time in any minimum but the start. A hop's end may fall further. A single hop may be undone, so these aren't the activation energies of diffusion. Climbing-image nudged elastic bands (NEBs) ran towards the likeliest neighbouring minima. A saddle was sought at each hump, and any that converged was relaxed down both sides, until saddles, or NEBs with no hump, joined the two ends, or a few rounds had run. The lowest hops found are given, with each sort of end in turn. Rates are from harmonic transition-state theory with quantum modes and no thermal expansion, times Skodje and Truhlar's tunnelling factor for a parabolic barrier. A prefactor is one saddle's rate divided by exp(−barrier/kT), so it includes the zero-point energy, which the barrier leaves out. Every method's rate has r²SCAN's prefactor, in which any other mode within 15 cm⁻¹ of zero counts as 15. The modes are the whole cell's, at the lower cutoff. Structures and charges are r²SCAN's. In, Ga and Zn count as bonded to O within 2.65, 2.35 and 2.5 Å, and to H within 2.45, 2.2 and 2.25. A bond to O is broken or made if it passes that by 0.15 Å on both sides. Coordinates are in Å from the O, the vacant site, the H or the middle of two H.", "film's_making": "The film is modelled by 8 cubic, periodic and stoichiometric cells of 180 atoms, with no surface and no hydrogen of their own. A learned potential cooled each from a melt, at 10 K/ps from 1,900 to 700 K, at no pressure. r²SCAN relaxed the cells to zero pressure, though a cube keeps a shear stress of about 1 GPa, and aged them: it put a vacancy (neutral, and +2) or a proton at each O, or a hydride beside each metal atom, relaxed, undid that and relaxed again, and kept any form that was over 0.04 eV lower with no O–O or metal–metal bond. A wider search can still find lower ones. A sputtered or ALD film isn't made so, and its structure may differ.", "known_errors": "At 34 sites r²SCAN's search was repeated with twice the effort and another seed. Of their 50 lowest barriers, 37 stayed within 0.05 eV. The rest moved by a median of 24%, and three several-fold, mostly as the defect began in another form. At the full cutoff and with opposite finite differences, 12 hops' r²SCAN prefactors moved by 0.08 of a decade (root mean square; 20%), but the harmonic approximation itself wasn't tested. Converged again in cells eight times as large, in r²SCAN at the lower cutoff, 61 barriers moved by 0.10 eV (root mean square; 12% of their mean), and most where the defect rearranges the film widely. Nine more had saddles whose filled level lay over r²SCAN's conduction edge or within 0.3 eV of it, and at least four of those ionised. Even with their electrons kept at the defect, the nine fell by 25% on average (17% in HSE06 at those structures), and two by over 75%. At the same structures, 31 r²SCAN barriers differed in VASP by 0.05 eV (root mean square; 6%). Against the RPA at the same structures, 36 barriers of defects with H were on average 12% lower in r²SCAN, and 7 to 8% in HSE06 and DD-PBE0, while HISS's scattered by 12%. For 24 of bare vacancies, the root mean square difference was 5% in HSE06 and DD-PBE0, 10% in r²SCAN and 14% in HISS. ", "lab_check": "We found no measured barrier or rate that is known to be this defect's, so these values are unchecked. Models of films' anneals and transistors' drift that were built on like calculations have missed their tests against measurements.", "cell": {"atoms": "In36 Ga36 O108", "side_Å": 13.21, "film's_density_g/cm³": 6.02}, "site": "cell 2, site 133 (InGa2), an O that was chosen at random, apart from its cell's others, but its defect then led to a lower form of the cell, in which it needn't be a typical one", "charges": [{"charge": "+2", "start": {"vacant_O_site_in_the_perfect_film,_which_isn't_the_chosen_one": {"its_metals_(and_how_many_O_each_has)": "Ga at 1.89 Å (5 O), Ga at 2.00 Å (5 O), Ga at 2.01 Å (5 O), In at 2.39 Å (6 O)", "Bader_charge_e": -1.33, "electron's_potential_energy_over_the_mean_at_O_eV": 0.05}}, "search": "35 relaxations at neighbouring places, 71 NEBs and 70 saddles", "hops": [{"hop": "the vacancy moves", "saddles_on_the_way": 1, "at_the_highest": "a rearrangement on the way", "film's_change": {"furthest_move": "O by 2.10 Å", "move_over_0.5_Å": "3 O and 1 Ga", "bonds_broken": "2 In–O and 3 Ga–O", "bonds_made": "3 Ga–O"}, "saddle": {"its_unstable_mode_moves_most": "O", "moving_O's_metals": "Ga at 1.81 Å (4 O), In at 2.19 Å (6 O)", "atoms_within_3.5_Å_of_the_moving_O_xyz": "O 0.00 0.00 0.00; Ga 0.91 0.53 1.46; In 1.09 -1.84 -0.44; Ga -2.58 0.25 0.27; Ga 1.26 1.60 -1.71; O -0.10 2.54 -0.77; O 2.40 -0.54 1.20; O -2.30 0.75 -1.55; O -0.56 -2.36 -1.76; O 0.06 -2.72 1.34; O 0.52 0.56 -3.04; O 0.33 -0.04 3.14; O 1.44 2.36 1.55; In -1.19 -0.58 -2.96; O -2.96 -1.51 0.31; O -2.59 0.33 2.26; Ga -1.77 2.51 -1.59; O 2.99 1.29 -1.23", "imaginary_wavenumber_cm⁻¹": 128}, "end": {"metals_about_the_emptied_site": "InGa2"}, "end_over_the_start_eV": {"r²SCAN": -0.24, "HSE06": -0.22, "DD-PBE0": -0.23, "HISS": -0.23, "HSE06, relaxed": -0.22}, "barrier_eV": {"r²SCAN": 0.3, "HSE06": 0.4, "DD-PBE0": 0.43, "HISS": 0.54, "HSE06, relaxed": 0.41}, "barrier's_range_across_methods": {"eV": 0.25, "percent_of_their_mean": 59}, "zero-point_change_eV": -0.05, "rates": {"100 °C": {"prefactor_THz": 21.0, "log10_of_the_rate_per_second": {"r²SCAN": 9.3, "HSE06": 7.9, "DD-PBE0": 7.5, "HISS": 6.0, "HSE06, relaxed": 7.8}, "range_in_decades": 3.3}, "250 °C": {"prefactor_THz": 18.0, "log10_of_the_rate_per_second": {"r²SCAN": 10.4, "HSE06": 9.3, "DD-PBE0": 9.1, "HISS": 8.0, "HSE06, relaxed": 9.3}, "range_in_decades": 2.4}, "400 °C": {"prefactor_THz": 16.0, "log10_of_the_rate_per_second": {"r²SCAN": 11.0, "HSE06": 10.2, "DD-PBE0": 10.0, "HISS": 9.1, "HSE06, relaxed": 10.1}, "range_in_decades": 1.9}}}, {"hop": "the vacancy moves", "saddles_on_the_way": 1, "film's_change": {"furthest_move": "O by 1.61 Å", "move_over_0.5_Å": "3 O", "bonds_broken": "2 In–O and 1 Ga–O", "bonds_made": "1 In–O and 2 Ga–O"}, "saddle": {"its_unstable_mode_moves_most": "O", "moving_O's_metals": "Ga at 1.81 Å (4 O), Ga at 1.81 Å (4 O)", "atoms_within_3.5_Å_of_the_moving_O_xyz": "O 0.00 0.00 0.00; Ga 0.40 1.14 1.35; Ga -1.32 0.26 -1.20; O 1.25 -2.16 -0.06; Ga 2.00 -0.93 -1.32; O -1.80 -1.55 -1.32; O 2.02 0.18 1.89; O 0.07 2.76 0.56; Ga 1.62 -1.65 1.67; Ga -2.15 -1.92 0.54; O 1.92 0.83 -2.19; O -2.46 1.60 -0.81; O -0.55 0.93 2.93; O -0.95 0.67 -2.97", "imaginary_wavenumber_cm⁻¹": 135}, "end": {"metals_about_the_emptied_site": "Ga3"}, "end_over_the_start_eV": {"r²SCAN": -0.27, "HSE06": -0.25, "DD-PBE0": -0.24, "HISS": -0.16, "HSE06, relaxed": -0.24}, "barrier_eV": {"r²SCAN": 0.37, "HSE06": 0.38, "DD-PBE0": 0.39, "HISS": 0.45, "HSE06, relaxed": 0.38}, "barrier's_range_across_methods": {"eV": 0.08, "percent_of_their_mean": 21}, "zero-point_change_eV": -0.02, "rates": {"100 °C": {"prefactor_THz": 7.7, "log10_of_the_rate_per_second": {"r²SCAN": 7.9, "HSE06": 7.7, "DD-PBE0": 7.6, "HISS": 6.8, "HSE06, relaxed": 7.8}, "range_in_decades": 1.1}, "250 °C": {"prefactor_THz": 7.4, "log10_of_the_rate_per_second": {"r²SCAN": 9.3, "HSE06": 9.2, "DD-PBE0": 9.1, "HISS": 8.5, "HSE06, relaxed": 9.2}, "range_in_decades": 0.8}, "400 °C": {"prefactor_THz": 7.3, "log10_of_the_rate_per_second": {"r²SCAN": 10.1, "HSE06": 10.0, "DD-PBE0": 9.9, "HISS": 9.5, "HSE06, relaxed": 10.0}, "range_in_decades": 0.6}}}, {"hop": "the vacancy moves", "saddles_on_the_way": 1, "film's_change": {"furthest_move": "O by 1.71 Å", "move_over_0.5_Å": "3 O and 1 In", "bonds_broken": "3 In–O", "bonds_made": "1 In–O and 1 Ga–O"}, "saddle": {"its_unstable_mode_moves_most": "O", "moving_O's_metals": "Ga at 1.82 Å (4 O), In at 2.09 Å (5 O)", "atoms_within_3.5_Å_of_the_moving_O_xyz": "O 0.00 0.00 0.00; Ga -0.88 -0.63 -1.47; In 0.70 0.57 1.89; Ga 2.57 -0.46 -0.32; O -2.44 0.43 -1.14; In -2.39 0.96 0.89; O 0.79 2.49 0.80; O 2.17 -0.96 1.45; O -1.15 -2.41 -1.31; O -1.20 1.15 2.56; O 2.17 -0.86 -2.07; Ga 1.68 2.50 -0.83; O -0.58 -0.20 -3.27; O 1.62 1.63 -2.49; O 3.12 1.37 -0.17", "imaginary_wavenumber_cm⁻¹": 174}, "end": {"metals_about_the_emptied_site": "In3Ga"}, "end_over_the_start_eV": {"r²SCAN": 0.19, "HSE06": 0.16, "DD-PBE0": 0.16, "HISS": 0.17, "HSE06, relaxed": 0.16}, "barrier_eV": {"r²SCAN": 0.57, "HSE06": 0.56, "DD-PBE0": 0.57, "HISS": 0.57, "HSE06, relaxed": 0.56}, "barrier's_range_across_methods": {"eV": 0.01, "percent_of_their_mean": 2}, "zero-point_change_eV": 0.0, "rates": {"100 °C": {"prefactor_THz": 3.1, "log10_of_the_rate_per_second": {"r²SCAN": 4.8, "HSE06": 4.9, "DD-PBE0": 4.9, "HISS": 4.8, "HSE06, relaxed": 4.9}, "range_in_decades": 0.1}, "250 °C": {"prefactor_THz": 3.2, "log10_of_the_rate_per_second": {"r²SCAN": 7.0, "HSE06": 7.1, "DD-PBE0": 7.1, "HISS": 7.0, "HSE06, relaxed": 7.1}, "range_in_decades": 0.1}, "400 °C": {"prefactor_THz": 3.2, "log10_of_the_rate_per_second": {"r²SCAN": 8.2, "HSE06": 8.3, "DD-PBE0": 8.3, "HISS": 8.3, "HSE06, relaxed": 8.3}, "range_in_decades": 0.1}}}]}, {"charge": "0", "start": {"vacant_O_site_in_the_perfect_film": {"its_metals_(and_how_many_O_each_has)": "Ga at 1.91 Å (4 O), Ga at 1.92 Å (5 O), In at 2.15 Å (6 O)", "Bader_charge_e": -1.31, "electron's_potential_energy_over_the_mean_at_O_eV": -0.45}, "trapped_electrons": {"of_the_highest_filled_level": "Ga with 4 O has 19% (and gains 0.59 e), Ga with 3 O has 19% (and gains 0.61 e)", "closest_of_those_metals": "Ga–Ga at 2.56 Å, against 3.12 in the perfect film"}}, "search": "15 relaxations at neighbouring places, 16 NEBs and 22 saddles", "ionising": "It can give electrons to the conduction band. In r²SCAN the lowest such way found has its top 0.57 eV over the start. That is only an upper bound, and has no rate, since the band lies well over its true edge at this k-point. That way is lower than any hop that was found at this charge, so in r²SCAN it would probably ionise first.", "hops": [{"hop": "the vacancy moves", "saddles_on_the_way": 4, "at_the_highest": "a rearrangement on the way", "film's_change": {"furthest_move": "O by 3.33 Å", "move_over_0.5_Å": "4 O and 2 In", "bonds_broken": "8 In–O and 1 Ga–O", "bonds_made": "6 In–O and 4 Ga–O"}, "saddle": {"its_unstable_mode_moves_most": "O", "moving_O's_metals": "In at 2.15 Å (6 O), In at 2.17 Å (5 O), Ga at 2.23 Å (4 O)", "atoms_within_3.5_Å_of_the_moving_O_xyz": "O 0.00 0.00 0.00; In -1.69 -1.29 -0.31; In 0.99 1.75 0.82; Ga 1.77 -1.34 0.24; Ga -0.33 0.77 -2.27; O 0.93 1.93 -1.52; O -0.85 -0.97 -2.30; O -1.69 -1.26 2.09; O 1.24 -1.96 1.90; O -0.86 2.52 1.58; In -2.25 2.21 0.09; O -0.65 -3.09 0.12; Ga 2.79 0.96 -1.22; O -1.93 1.80 -1.93; O 2.00 -2.24 -1.44; O 0.58 0.37 3.41", "imaginary_wavenumber_cm⁻¹": 156}, "end": {"trapped_electrons": {"of_the_highest_filled_level": "In with 4 O has 22% (and gains 0.64 e), In with 5 O has 14% (and gains 0.39 e)", "closest_of_those_metals": "In–In at 3.02 Å, against 3.51 in the perfect film"}, "metals_about_the_emptied_site": "In3Ga"}, "end_over_the_start_eV": {"r²SCAN": -1.08, "HSE06": -1.17, "DD-PBE0": -1.16, "HISS": -1.15, "HSE06, relaxed": -1.17}, "barrier_eV": {"r²SCAN": 1.47, "HSE06": 1.54, "DD-PBE0": 1.59, "HISS": 1.79, "HSE06, relaxed": 1.52}, "barrier's_range_across_methods": {"eV": 0.32, "percent_of_their_mean": 20}, "zero-point_change_eV": -0.06, "other_saddles_that_slow_it": [{"over_r²SCAN's_highest_eV": {"r²SCAN": -0.1, "HSE06": -0.03, "DD-PBE0": -0.01, "HISS": 0.03}, "imaginary_wavenumber_cm⁻¹": 39, "zero-point_change_eV": -0.07, "prefactor_THz": {"100 °C": 530.0, "250 °C": 450.0, "400 °C": 420.0}}], "rates": {"100 °C": {"prefactor_THz": 500.0, "log10_of_the_rate_per_second": {"HSE06": -6.2, "DD-PBE0": -7.0, "HISS": -10.0, "HSE06, relaxed": -5.9}, "range_in_decades": 4.0}, "250 °C": {"prefactor_THz": 450.0, "log10_of_the_rate_per_second": {"HSE06": -0.3, "DD-PBE0": -0.9, "HISS": -3.0, "HSE06, relaxed": -0.2}, "range_in_decades": 2.9}, "400 °C": {"prefactor_THz": 430.0, "log10_of_the_rate_per_second": {"HSE06": 2.9, "DD-PBE0": 2.5, "HISS": 0.8, "HSE06, relaxed": 3.1}, "range_in_decades": 2.2}}, "notes": ["Its rates count the other saddle given too, while the barrier and the prefactor beside them are those of r²SCAN's highest alone. A height over it is from single points at both saddles, as the search left them, with spin tested only at a narrow gap. Relaxed HSE06 takes HSE06's.", "It has no rate in r²SCAN, where at another of its saddles the highest filled level lies over the conduction edge or within 0.3 eV of it."]}]}], "note_on_the_runs": "A run of rough relaxations has up to four, with the time of all and the steps of the longest.", "run_times": ["rough r²SCAN relaxations of a search, in our DFT code, 33 runs (179 atoms): 109 to 1,107 s each on 8 vCPUs (AMD EPYC, Intel Xeon).", "rough r²SCAN bands, with their saddles and descents, in our DFT code, 177 runs (179 atoms): 81 to 2,324 s each on 8 vCPUs (AMD EPYC, Intel Xeon).", "rough r²SCAN relaxations of a search, in our DFT code, 4 runs (179 atoms): 180 to 998 s each on 4 vCPUs (AMD EPYC, Intel Xeon).", "r²SCAN saddle search and single point, in our DFT code, 5 runs (179 atoms): 270 to 736 s each on 8 vCPUs (AMD EPYC, Intel Xeon).", "single points in HSE06, DD-PBE0, HISS, with the search for lower states, in our DFT code, 6 runs (179 atoms): 42 to 61 s each on one H100.", "HSE06 saddle search and single point, in our DFT code, 3 runs (179 atoms): 30 to 36 s each on one H100.", "r²SCAN relaxation and single point, in our DFT code, 4 runs (179 atoms): 333 to 698 s each on 8 vCPUs (AMD EPYC, Intel Xeon).", "HSE06 relaxation and single point, in our DFT code, 2 runs (179 atoms): 22 to 26 s each on one H100.", "the whole cell's rough r²SCAN force constants, by finite differences, in our DFT code, 5 runs (179 atoms): 193 to 207 s each on one H100.", "single points in HSE06, DD-PBE0, HISS, with the search for lower states, in our DFT code, 2 runs (179 atoms): 2,517 to 3,036 s each on 16 vCPUs (AMD EPYC, Intel Xeon).", "HSE06 relaxation and single point, in our DFT code, 2 runs (179 atoms): 477 to 727 s each on 16 vCPUs (AMD EPYC, Intel Xeon).", "HSE06 saddle search and single point, in our DFT code (179 atoms): 1,428 s on 16 vCPUs (Intel Xeon).", "the whole cell's rough r²SCAN force constants, by finite differences, in our DFT code, 2 runs (179 atoms): 16,471 to 23,510 s each on 4 vCPUs (AMD EPYC, Intel Xeon).", "single points in r²SCAN, HSE06, DD-PBE0, HISS, with the search for lower states, in our DFT code, 4 runs (179 atoms): 42 to 109 s each on one H100."]}